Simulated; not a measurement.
{"reaction": "Al(CH3)2Cl + SiCl2 → Al(SiCl2CH3)(CH3)Cl", "what": "Insertion in the gas: SiCl2 inserts into the Al–CH3 bond.", "about": "One reaction of two uncharged molecules in the gas. The first is a precursor for atomic layer or chemical vapour deposition, a fragment of one or the product of its earlier exchanges, and the other a co-reactant, etchant, by-product or radical that it may meet. Such reactions run where doses overlap, and are only analogues of those on a surface. The reaction was listed by rule, so the same pair may react faster in another way, and its molecules may never have been made. Each is taken as a monomer, though some, such as BH3 and many of Al's, dimerise. Formulas show which atoms are joined, and no multiple bonds.", "method": {"program": "PySCF 2.15.1, in Gaussian basis sets with density fitting. Elements beyond Kr have scalar-relativistic core potentials, and lighter ones no relativity.", "search": "The learned potential OrbMol-v2 searched each molecule's shapes, conformers and spins. It sought the path from random guesses with the bonds half made, and by drawing the free molecules together, and followed each saddle down on both sides. Isomers of one complex are taken to interconvert freely.", "structures": "The lowest few forms of each molecule and the lowest path's saddles were relaxed in ωB97X-D3(BJ), in def2-TZVP with def2-SVP on C and H. So were that path's intermediates, and the reactants' complex and the deepest one where the potential binds them by over 34 kJ/mol, in one whole spin. That functional also gave the harmonic vibrations (by finite differences), the dipoles, the Mayer bond orders and the Hirshfeld charges, whose free atoms are spherical, spin-restricted Hartree–Fock ones.", "energies": "Single points on those structures in def2-TZVPD, with no counterpoise correction. ωB97M-V is the main method, and each molecule has the spin that is lowest in it. Open shells are unrestricted, and so is a singlet saddle, pair's complex or molecule with a partly filled d shell, where ωB97X-D3(BJ) finds that lower. Those states were tested for stability only in that functional, from which the others start. The d⁰ molecules of Cr, Ru and Os were tested too, unless a doubt says otherwise, but are taken as open shells only where all four functionals prefer that by 8 kJ/mol or more, since exact exchange favours it. Other singlet molecules are restricted and untested. r²SCAN has no exact exchange, and usually puts barriers too low. Spin–orbit coupling is left out, but for the levels of free O, OH and halogen atoms, which are from separate first-order PBE0 runs in our DFT code.", "CCSD(T)": "On restricted Hartree–Fock orbitals with a frozen core, in def2-TZVPP, plus MP2's change on going to def2-QZVPP. It isn't extrapolated to a complete basis. Transition metals' outer s and p shells, and the d shells of Ga to Br and In to I, are correlated in these valence bases with no counterpoise correction, which overbinds their saddles and complexes (by up to 26 kJ/mol, or 39%, in a few tests in MP2).", "thermal_terms": "Ideal gases at 1 bar, of rigid rotors with unscaled harmonic vibrations, each in one conformer. The entropy of modes under about 100 cm⁻¹ is damped by Grimme's formula. All the methods share these terms.", "rates": "Transition-state theory from the free reactants over each saddle, with Eckart's tunnelling. That is in series with their meeting, as hard spheres 5 Å across, and with the products' parting, by detailed balance with such a meeting (or for a single product, with its falling apart at kT/h). They're forward rates, in the limit of high pressure, with any complex in a steady state. An error of 10 kJ/mol changes one eightfold at 300 °C. The shared entropies' error can be tenfold too, and isn't in the spread."}, "known_errors": ["Against measurements on small molecules, ωB97M-V missed three of our five marks. Its reaction enthalpies are off by 7 kJ/mol on average (8%) in 27 cases with no transition metal, which passed, and by 20 (24%) in 14 with one, which missed. Its 16 rates of abstraction are off threefold on average, which passed. Its 12 other rates are off twentyfold, and their changes between like cases by 106%, which missed. The worst are its only two of transition metals: Ti(NMe2)4 with NH3 is ten million times too slow, for no known reason, and Fe(CO)4 with H2, which changes spin, 20,000 times too fast. Its 20 activation energies are off by 7 kJ/mol (42%), which missed. In that order CCSD(T), which lacks that Ti case, is off by 6%, 16%, elevenfold, eightfold and 21%. Four more cases have no calculated rate. Nearly all the rates are of silanes and germanes, and none is of Mo, W, Ru, Rh or Ir, nor of an exchange between centres, a silylation, an addition to an oxo or a transfer of O.", "In 47 random cases with a rate, most of them small, a separate search from other random starts gave one over ten times higher in 1 (2%), by 300,000 times, and over ten times lower in 2.", "DFT refines only the potential's lowest saddle for a stage, unless that fails. "], "molecules": {"Al(CH3)2Cl": {"spin": "singlet", "reacting_bonds": ["Al–C 1.94 Å, order 1.10"], "charges_e": ["Al +0.58"], "dipole_D": 2.18, "symmetry_number": 2}, "SiCl2": {"spin": "singlet", "dipole_D": 0.89, "symmetry_number": 2}, "Al(SiCl2CH3)(CH3)Cl": {"spin": "singlet", "reacting_bonds": ["Al–Si 2.42 Å, order 0.84", "Si–C 1.85 Å, order 1.16"], "charges_e": ["Al +0.47", "Si +0.21"], "dipole_D": 0.7, "symmetry_number": 1}}, "the_parted_bond_in_the_product": "Al–C 3.71 Å, order 0.00", "reaction_enthalpy_at_298_K_kJ_mol": {"ωB97M-V": -135.7, "PW6B95-D3(BJ)": -147.5, "PBE0-D3(BJ)": -165.9, "r²SCAN-D4": -161.7, "CCSD(T)": -148.8, "range": "30.2 kJ/mol, 20% of their mean size", "signs": "agree"}, "of_which_zero_point_kJ_mol": 9.0, "reaction_entropy_at_298_K_J_mol_K": -160.7, "ωB97M-V_reaction_free_energy_at_1_bar_kJ_mol": {"100 °C": -75.0, "200 °C": -58.0, "300 °C": -41.0, "400 °C": -24.1}, "paths": [{"whole_spin": "singlet", "tries": 64, "path": "The lowest found. A lower one may exist.", "stages": [{"no_barrier": "On the potential the free reactants can fall together into the product with no barrier. ωB97X-D3(BJ) single points at 22 places on that approach, from +1 to -185 kJ/mol over those molecules in their lowest spins, show none over 4 kJ/mol, though one between two of them wouldn't show, and that functional and basis tend to bind more than ωB97M-V does."}], "lowest_complexes_found": [{"what": "the reactants' complex", "enthalpy_over_the_free_reactants_at_298_K_kJ_mol": {"ωB97M-V": -81.7, "PW6B95-D3(BJ)": -87.3, "PBE0-D3(BJ)": -91.0, "r²SCAN-D4": -86.0, "range": "9.3 kJ/mol, 11% of their mean size", "signs": "agree"}, "entropy_at_298_K_J_mol_K": -176.9, "parting": ["Al–C 1.94 Å, order 1.12"], "forming": ["Al–Si 3.29 Å, order 0.02", "Si–C 4.31 Å, order 0.00"], "other_bonds_between_the_two": ["Al–Cl 2.31 Å, order 0.60", "Cl–Si 2.33 Å, order 0.68"], "charge_on_the_first_reactants_atoms_e": 0.0}]}], "rates": {"no_saddle": "The methods enter only by the reaction's free energy, so their agreement says nothing of the rate's error.", "°C": [100, 200, 300, 400], "log10_rate_constant_cm3_per_molecule_and_s": {"hard spheres": [-9.5, -9.4, -9.4, -9.4]}, "ωB97M-V_log10_chance_per_collision": [0.0, 0.0, 0.0, 0.0], "ωB97M-V_limited_at_300_°C_by": "the reactants' meeting, so this is only a ceiling, and the need to line up can make the real rate far lower"}, "doubts": ["A single product has to lose its energy in collisions, so at a reactor's low pressure the rate can be far lower, or the product may fall apart in another way."], "run_times": ["search over shapes, conformers and spins, with the learned potential OrbMol-v2, 3 runs (3 to 13 atoms): 10 to 28 s each on 4 vCPUs (AMD EPYC).", "ωB97X-D3(BJ) relaxations and vibrations, and single points in four functionals, in PySCF, 2 runs (3 to 10 atoms): 74 to 141 s each on 4 vCPUs (AMD EPYC).", "ωB97X-D3(BJ) relaxations and vibrations, and single points in four functionals, in PySCF (13 atoms): 742 s on 8 vCPUs (AMD EPYC).", "search for a reaction's path, with the learned potential OrbMol-v2 (13 atoms): 256 s on 16 vCPUs (AMD EPYC).", "ωB97X-D3(BJ) single points along a path, in PySCF (13 atoms): 245 s on 8 vCPUs (AMD EPYC).", "ωB97X-D3(BJ) relaxation of a complex, its vibrations, and single points in four functionals, in PySCF (13 atoms): 645 s on 8 vCPUs (Intel Xeon).", "CCSD(T) in a triple-zeta basis, and MP2 in that and a quadruple-zeta one, in PySCF (10 atoms): 167 s on 8 vCPUs (AMD EPYC).", "CCSD(T) in a triple-zeta basis, and MP2 in that and a quadruple-zeta one, in PySCF (3 atoms): 32 s on 4 vCPUs (AMD EPYC).", "CCSD(T) in a triple-zeta basis, and MP2 in that and a quadruple-zeta one, in PySCF (13 atoms): 1,433 s on 16 vCPUs (AMD EPYC)."]}